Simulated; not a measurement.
{"material": "P-3m1 Nd₂O₃(0001) on P2₁3 RuSi(100)", "family": "junctions of semiconductors and insulators", "design": {"substrate": "RuSi", "film": "Nd2O3", "fit": 1}, "method": "One abrupt interface between two stoichiometric slabs in vacuum, at 0 K, with the film strained to the substrate. Indices are on the axes of each space group's standard setting. Each crystal was relaxed beforehand in r²SCAN+rVV10 in VASP. The learned potential PET-MAD ranked its faces and endings, and with D3 chose the arrangement, and but for magnetic metals and some other magnets set the film's thinning and inner displacements and each slab's far face, which DFT holds as they are. r²SCAN+rVV10 in our DFT code (PAW, 480 eV, dipole correction) relaxed up to 6 Å on each side of the interface, and the same atoms of each slab alone, for up to three pairs of endings. The values are those of the pair with the highest work of separation less the cost of its two cuts, which is the potential's less what the bare slabs gain in DFT. Band edges are those of the unstrained bulk crystals in HSE06, plus any spin–orbit shift from r²SCAN in VASP, lined up by the atoms' potentials in each slab's middle, and followed to the interface along any field there.", "check_against_measurements": {"summary": "The valence offsets were compared with published measurements on 103 pairs, whatever face was measured, and the conduction offsets on 40, many of them derived from measured gaps. They were 0.91 and 0.93 eV off (root mean square). Half of the valence offsets were within 0.38 eV, but 19 missed by over 1 eV, and the worst by 3.9 eV. Sorted afterwards, those with a face that is said to be made neutral by a partly filled plane, or with a warning of a field, did no better than predicting no change, and those with a gap of over 6 eV were about 1.2 eV off. The work and the dipole are unchecked. About a fifth of the library was added after this comparison: most of its magnets, ordered alloys and semimetals, every crystal of over 24 atoms, and those with Pr, Nd or a noble gas.", "properties": {"valence offset": {"bar": "missed, with a mean error in a change of 0.92 eV, against a bar of 0.35 and 1.76 for predicting no change", "least_change_taken_as_resolved": "0.95 eV"}, "conduction offset": {"bar": "missed, with a mean error in a change of 0.70 eV, against a bar of 0.35 and 1.42 for predicting no change", "least_change_taken_as_resolved": "0.95 eV"}}}, "warnings": ["The 4f electrons of Nd are held in the core, as for a trivalent atom, by pslibrary's PAW files with an added f projector that was set by agreement with VASP.", "In real Nd₂O₃, 4f levels can lie inside this gap, which may then be narrower by half an eV or more, and neither code has them.", "Nothing tests how far the two crystals would react in time, or whether this interface could be grown. Other faces, endings or oxygen contents can give very different values."], "caution": "Some of these results are doubtful; see the notes after them.", "substrate": {"formula": "RuSi", "space_group": "P2_13", "lattice_lengths_A": [4.701, 4.701, 4.701], "face": "(100)", "cells_in_the_ending": 1, "outer_planes_before_relaxing": "RuSi, RuSi at 1.1 Å, RuSi at 2.4 Å", "on_the_relaxed_bare_face": "each element's outermost atom lies at a depth of 0.0 Å for Ru and 0.1 Å for Si", "hse06_gap_eV": 0.7, "r2scan_rvv10_gap_without_spin_orbit_coupling_eV": 0.3, "spin_orbit_coupling_included": true, "bare_ionisation_energy_eV": 4.98, "bare_electron_affinity_eV": 4.28}, "film": {"formula": "Nd2O3", "space_group": "P-3m1", "lattice_lengths_A": [3.841, 3.841, 5.984], "face": "(0001)", "cells_in_the_ending": 1, "outer_planes_before_relaxing": "O, Nd at 0.6 Å, O at 2.1 Å", "on_the_relaxed_bare_face": "each element's outermost atom lies at a depth of 0.0 Å for O and 0.6 Å for Nd", "note": "The lattice lengths are the unstrained crystal's, and the bare levels the strained film's.", "hse06_gap_eV": 5.27, "r2scan_rvv10_gap_without_spin_orbit_coupling_eV": 4.22, "spin_orbit_coupling_included": true, "bare_ionisation_energy_eV": 6.48, "bare_electron_affinity_eV": 1.21}, "fit": "5 cells of Nd₂O₃(0001) on 3 of RuSi(100), with [1-100] along [011], in 66.3 Å² and 220 atoms; the film is strained by +3.9% and −0.1% in the plane and −2.6% along its normal", "values": {"valence_offset_eV": -2.7, "conduction_offset_eV": 1.88, "work_of_separation_J_per_m2": 1.81, "shortest_distance_across_A": 1.72, "interface_dipole_eV": -1.19, "alignment": "straddling (type I), with the lower conduction edge in RuSi and the higher valence edge in RuSi"}, "standard_errors": {}, "definitions": {"valence_offset_eV": "The film's valence edge less the substrate's.", "conduction_offset_eV": "The film's conduction edge less the substrate's.", "work_of_separation_J_per_m2": "The energy to part the interface into two relaxed slabs, with the film still strained.", "shortest_distance_across_A": "The shortest distance between an atom of the substrate and one of the film.", "interface_dipole_eV": "How far joining raises the film's levels against the substrate's, from where a common vacuum level puts them."}, "search": ["the learned potential PET-MAD, with D3's dispersion, relaxed 32 placings, and has a work of separation of 1.88 J/m² for this one", "RuSi ends, before relaxing and in one cell of its face, in RuSi, RuSi at 1.1 Å, RuSi at 2.4 Å", "Nd₂O₃ ends, before relaxing and in one cell of its face, in O, Nd at 0.6 Å, O at 2.1 Å", "the potential has no spin, and was given La in place of Nd"], "other_endings": [], "bonding": "shortest distance across 1.72 Å (O–Si, the film's atom first); contacts within 1.17 times their covalent radii and 0.7 Å of both atoms' shortest: O–Si 3.0 per nm² at 1.72–1.75 Å, O–Ru 4.5 per nm² at 2.15–2.31 Å, Nd–Ru 6.0 per nm² at 2.83–3.90 Å, Nd–Si 6.0 per nm² at 3.25–3.63 Å", "structure": {"cell_A": [[4.701, 4.701, 0.0], [-9.402, 4.701, 0.0], [0.0, 0.0, 60.48]], "symbols": "Ru Si Si Ru Ru Si Si Ru Ru Si Si Ru Ru Si Si Ru Ru Si Si Ru Ru Si Si Ru Ru Si Si Ru Ru Si Si Ru Ru Si Si Ru Ru Si Si Ru Ru Si Si Ru Ru Si Si Ru Ru Si Si Ru Ru Si Si Ru Ru Si Si Ru Ru Si Si Ru Ru Si Si Ru Ru Si Si Ru Ru Si Si Ru Ru Si Si Ru Ru Si Si Ru Ru Si Si Ru Ru Si Si Ru Ru Si Si Ru Ru Si Si Ru Ru Si Si Ru Ru Si Si Ru Ru Si Si Ru Ru Si Si Ru Ru Si Si Ru O Nd O Nd O O Nd O Nd O O Nd O Nd O O Nd O Nd O O Nd O Nd O O Nd O Nd O O Nd O Nd O O Nd O Nd O O Nd O Nd O O Nd O Nd O O Nd O Nd O O Nd O Nd O O Nd O Nd O O Nd O Nd O O Nd O Nd O O Nd O Nd O O Nd O Nd O O Nd O Nd O O Nd O Nd O O Nd O Nd O", "substrate_atoms": 120, "positions_from_the_learned_potential_A": [[-4.21, 6.71, 7.27], [-1.82, 7.5, 7.3], [-4.28, 9.04, 8.0], [-1.85, 5.18, 8.15], [-2.86, 7.62, 9.49], [-0.42, 6.64, 9.49], [-2.75, 5.13, 10.37], [-5.25, 4.15, 10.5], [-4.15, 6.49, 11.72], [-1.93, 7.47, 11.88], [-4.29, 8.99, 12.7], [-1.79, 5.27, 12.85], [-2.92, 7.62, 14.07], [-0.41, 6.64, 14.22], [-2.76, 5.11, 15.05], [-5.27, 4.14, 15.2], [-4.14, 6.49, 16.42], [-1.94, 7.46, 16.57], [-4.29, 8.99, 17.4], [-1.79, 5.27, 17.55], [-2.92, 7.62, 18.77], [-0.41, 6.64, 18.92], [-2.76, 5.11, 19.75], [-5.27, 4.14, 19.9], [-4.14, 6.49, 21.12], [-1.94, 7.46, 21.27], [-4.29, 8.99, 22.1], [-1.79, 5.27, 22.25], [-2.92, 7.62, 23.47], [-0.41, 6.64, 23.62], [-2.76, 5.12, 24.45], [-5.25, 4.14, 24.6], [-4.14, 6.47, 25.81], [-1.94, 7.47, 25.95], [-4.35, 8.97, 26.8], [-1.82, 5.3, 26.96], [-2.92, 7.61, 28.11], [-0.4, 6.6, 28.48], [-2.96, 5.21, 29.16], [-5.22, 4.2, 29.08], [0.49, 2.01, 7.27], [-6.52, 7.5, 7.3], [0.42, 4.34, 8.0], [-6.55, 5.18, 8.15], [1.84, 2.91, 9.49], [-5.13, 6.64, 9.49], [-7.45, 5.13, 10.37], [-5.25, 8.85, 10.5], [0.55, 1.79, 11.72], [-6.64, 7.47, 11.88], [0.41, 4.29, 12.7], [-6.49, 5.27, 12.85], [1.79, 2.92, 14.07], [-5.11, 6.64, 14.22], [-7.46, 5.11, 15.05], [4.14, 4.14, 15.2], [0.56, 1.79, 16.42], [2.76, 2.76, 16.57], [0.41, 4.29, 17.4], [-6.49, 5.27, 17.55], [1.79, 2.92, 18.77], [-5.11, 6.64, 18.92], [-7.46, 5.11, 19.75], [4.14, 4.14, 19.9], [0.56, 1.79, 21.12], [2.76, 2.76, 21.27], [0.41, 4.29, 22.1], [-6.49, 5.27, 22.25], [1.79, 2.92, 23.47], [-5.11, 6.64, 23.62], [-7.46, 5.11, 24.45], [-5.25, 8.84, 24.58], [0.55, 1.78, 25.81], [2.75, 2.77, 25.9], [0.41, 4.27, 26.81], [-6.52, 5.28, 26.87], [1.88, 2.81, 28.11], [-5.1, 6.67, 28.34], [-7.66, 5.2, 29.01], [4.07, 4.36, 29.17], [0.49, 6.71, 7.27], [-1.82, 2.8, 7.3], [-4.28, 4.34, 8.0], [2.85, 5.18, 8.15], [-2.86, 2.91, 9.49], [-0.42, 1.94, 9.49], [1.95, 5.13, 10.37], [-0.55, 4.15, 10.5], [0.55, 6.49, 11.72], [-1.93, 2.77, 11.88], [-4.29, 4.29, 12.7], [2.92, 5.27, 12.85], [-2.92, 2.92, 14.07], [-0.41, 1.94, 14.22], [1.94, 5.11, 15.05], [-0.56, 4.14, 15.2], [0.56, 6.49, 16.42], [-1.94, 2.76, 16.57], [-4.29, 4.29, 17.4], [2.92, 5.27, 17.55], [-2.92, 2.92, 18.77], [-0.41, 1.94, 18.92], [1.94, 5.11, 19.75], [-0.56, 4.14, 19.9], [0.56, 6.49, 21.12], [-1.94, 2.76, 21.27], [-4.29, 4.29, 22.1], [2.92, 5.27, 22.25], [-2.92, 2.92, 23.47], [-0.41, 1.94, 23.62], [1.92, 5.12, 24.43], [-0.57, 4.14, 24.62], [0.55, 6.49, 25.82], [-1.98, 2.82, 25.98], [-4.28, 4.27, 26.83], [2.87, 5.29, 26.82], [-2.87, 2.87, 28.21], [-0.36, 1.88, 28.29], [1.75, 5.19, 28.91], [-0.42, 4.19, 29.09], [-0.38, 5.63, 53.21], [-2.55, 6.29, 52.58], [-1.98, 4.02, 51.03], [-0.47, 5.55, 49.53], [-2.63, 6.21, 48.87], [-0.47, 5.55, 47.05], [-2.63, 6.2, 46.45], [-2.03, 3.99, 45.02], [-0.48, 5.54, 43.59], [-2.65, 6.19, 42.99], [-0.47, 5.55, 41.23], [-2.63, 6.2, 40.63], [-2.03, 3.99, 39.2], [-0.48, 5.54, 37.76], [-2.65, 6.19, 37.16], [-0.43, 5.62, 35.31], [-2.65, 6.16, 34.72], [-1.92, 4.19, 33.34], [-0.57, 5.44, 31.8], [-2.76, 5.74, 30.78], [-3.2, 8.45, 53.21], [4.04, 4.41, 52.58], [-4.8, 6.85, 51.03], [-3.29, 8.37, 49.53], [3.96, 4.33, 48.87], [-3.29, 8.37, 47.05], [3.95, 4.32, 46.45], [-4.85, 6.81, 45.02], [-3.3, 8.36, 43.59], [3.93, 4.31, 42.99], [-3.29, 8.37, 41.23], [3.95, 4.32, 40.63], [-4.85, 6.81, 39.2], [-3.3, 8.36, 37.76], [3.93, 4.31, 37.16], [-3.37, 8.34, 35.33], [3.9, 4.3, 34.63], [-4.94, 6.51, 32.95], [-3.4, 7.96, 31.44], [3.95, 4.18, 31.28], [-4.14, 4.69, 53.21], [-6.31, 5.35, 52.58], [-5.74, 3.08, 51.03], [-4.23, 4.61, 49.53], [-6.39, 5.27, 48.87], [-4.23, 4.61, 47.05], [-6.39, 5.26, 46.45], [-5.79, 3.05, 45.02], [-4.24, 4.6, 43.59], [-6.41, 5.25, 42.99], [-4.23, 4.61, 41.23], [-6.39, 5.26, 40.63], [-5.79, 3.05, 39.2], [-4.24, 4.6, 37.76], [-6.41, 5.25, 37.16], [-4.31, 4.56, 35.28], [-6.51, 5.25, 34.68], [-1.58, 7.79, 32.97], [-4.5, 4.4, 31.8], [-6.73, 5.12, 30.51], [-1.32, 1.87, 53.21], [-3.49, 2.53, 52.58], [1.78, 4.96, 51.03], [-1.41, 1.79, 49.53], [-3.57, 2.45, 48.87], [-1.41, 1.79, 47.05], [-3.57, 2.44, 46.45], [1.73, 4.93, 45.02], [-1.42, 1.77, 43.59], [-3.59, 2.43, 42.99], [-1.41, 1.79, 41.23], [-3.57, 2.44, 40.63], [1.73, 4.93, 39.2], [-1.42, 1.77, 37.76], [-3.59, 2.43, 37.16], [-1.42, 1.74, 35.3], [-3.51, 2.45, 34.67], [1.79, 4.53, 33.15], [-1.5, 1.67, 31.55], [-3.63, 2.33, 32.14], [2.44, 2.81, 53.21], [0.27, 3.47, 52.58], [0.84, 1.2, 51.03], [2.35, 2.73, 49.53], [0.19, 3.39, 48.87], [2.35, 2.73, 47.05], [0.19, 3.38, 46.45], [0.79, 1.17, 45.02], [2.34, 2.72, 43.59], [0.17, 3.37, 42.99], [2.35, 2.73, 41.23], [0.19, 3.38, 40.63], [0.79, 1.17, 39.2], [2.34, 2.72, 37.76], [0.17, 3.37, 37.16], [2.39, 2.7, 35.38], [0.21, 3.37, 34.68], [0.78, 1.31, 33.17], [2.15, 2.69, 31.54], [-0.03, 3.34, 31.03]], "relaxed_positions_A": [[-4.21, 6.71, 7.27], [-1.82, 7.5, 7.3], [-4.28, 9.04, 8.0], [-1.85, 5.18, 8.15], [-2.86, 7.62, 9.49], [-0.42, 6.64, 9.49], [-2.75, 5.13, 10.37], [-5.25, 4.15, 10.5], [-4.15, 6.49, 11.72], [-1.93, 7.47, 11.88], [-4.29, 8.99, 12.7], [-1.79, 5.27, 12.85], [-2.92, 7.62, 14.07], [-0.41, 6.64, 14.22], [-2.76, 5.11, 15.05], [-5.27, 4.14, 15.2], [-4.14, 6.49, 16.42], [-1.94, 7.46, 16.57], [-4.29, 8.99, 17.4], [-1.79, 5.27, 17.55], [-2.92, 7.62, 18.77], [-0.41, 6.64, 18.92], [-2.76, 5.11, 19.75], [-5.27, 4.14, 19.9], [-4.14, 6.49, 21.12], [-1.94, 7.46, 21.27], [-4.29, 8.99, 22.1], [-1.79, 5.27, 22.25], [-2.92, 7.62, 23.47], [-0.41, 6.64, 23.62], [-2.77, 5.12, 24.46], [-5.25, 4.14, 24.57], [-4.14, 6.49, 25.8], [-1.93, 7.49, 25.97], [-4.31, 8.97, 26.82], [-1.8, 5.28, 26.97], [-2.92, 7.58, 28.12], [-0.39, 6.56, 28.52], [-2.97, 5.22, 29.19], [-5.21, 4.15, 29.08], [0.49, 2.01, 7.27], [-6.52, 7.5, 7.3], [0.42, 4.34, 8.0], [-6.55, 5.18, 8.15], [1.84, 2.91, 9.49], [-5.13, 6.64, 9.49], [-7.45, 5.13, 10.37], [-5.25, 8.85, 10.5], [0.55, 1.79, 11.72], [-6.64, 7.47, 11.88], [0.41, 4.29, 12.7], [-6.49, 5.27, 12.85], [1.79, 2.92, 14.07], [-5.11, 6.64, 14.22], [-7.46, 5.11, 15.05], [4.14, 4.14, 15.2], [0.56, 1.79, 16.42], [2.76, 2.76, 16.57], [0.41, 4.29, 17.4], [-6.49, 5.27, 17.55], [1.79, 2.92, 18.77], [-5.11, 6.64, 18.92], [-7.46, 5.11, 19.75], [4.14, 4.14, 19.9], [0.56, 1.79, 21.12], [2.76, 2.76, 21.27], [0.41, 4.29, 22.1], [-6.49, 5.27, 22.25], [1.79, 2.92, 23.47], [-5.11, 6.64, 23.62], [-7.47, 5.11, 24.46], [-5.26, 8.83, 24.58], [0.55, 1.78, 25.8], [2.76, 2.76, 25.94], [0.46, 4.27, 26.81], [-6.49, 5.26, 26.86], [1.89, 2.77, 28.15], [-5.08, 6.63, 28.36], [-7.65, 5.17, 29.07], [4.08, 4.34, 29.21], [0.49, 6.71, 7.27], [-1.82, 2.8, 7.3], [-4.28, 4.34, 8.0], [2.85, 5.18, 8.15], [-2.86, 2.91, 9.49], [-0.42, 1.94, 9.49], [1.95, 5.13, 10.37], [-0.55, 4.15, 10.5], [0.55, 6.49, 11.72], [-1.93, 2.77, 11.88], [-4.29, 4.29, 12.7], [2.92, 5.27, 12.85], [-2.92, 2.92, 14.07], [-0.41, 1.94, 14.22], [1.94, 5.11, 15.05], [-0.56, 4.14, 15.2], [0.56, 6.49, 16.42], [-1.94, 2.76, 16.57], [-4.29, 4.29, 17.4], [2.92, 5.27, 17.55], [-2.92, 2.92, 18.77], [-0.41, 1.94, 18.92], [1.94, 5.11, 19.75], [-0.56, 4.14, 19.9], [0.56, 6.49, 21.12], [-1.94, 2.76, 21.27], [-4.29, 4.29, 22.1], [2.92, 5.27, 22.25], [-2.92, 2.92, 23.47], [-0.41, 1.94, 23.62], [1.93, 5.12, 24.46], [-0.57, 4.14, 24.62], [0.54, 6.5, 25.81], [-1.96, 2.81, 26.0], [-4.25, 4.28, 26.78], [2.87, 5.28, 26.84], [-2.9, 2.89, 28.21], [-0.37, 1.84, 28.33], [1.78, 5.15, 28.96], [-0.41, 4.15, 29.08], [-0.35, 5.59, 52.99], [-2.52, 6.25, 52.36], [-1.96, 3.99, 50.81], [-0.44, 5.51, 49.31], [-2.6, 6.17, 48.65], [-0.44, 5.51, 46.83], [-2.61, 6.17, 46.23], [-2.0, 3.95, 44.8], [-0.45, 5.5, 43.37], [-2.62, 6.15, 42.76], [-0.44, 5.51, 41.0], [-2.61, 6.17, 40.4], [-2.0, 3.95, 38.97], [-0.45, 5.5, 37.54], [-2.62, 6.15, 36.94], [-0.41, 5.57, 35.16], [-2.63, 6.11, 34.59], [-1.88, 4.13, 33.27], [-0.52, 5.39, 31.79], [-2.74, 5.71, 30.82], [-3.18, 8.42, 52.99], [4.06, 4.37, 52.36], [-4.78, 6.81, 50.81], [-3.26, 8.33, 49.31], [3.98, 4.29, 48.65], [-3.26, 8.33, 46.83], [3.98, 4.29, 46.23], [-4.82, 6.77, 44.8], [-3.27, 8.32, 43.37], [3.96, 4.27, 42.76], [-3.26, 8.33, 41.0], [3.98, 4.29, 40.4], [-4.82, 6.77, 38.97], [-3.27, 8.32, 37.54], [3.96, 4.27, 36.94], [-3.35, 8.29, 35.17], [3.92, 4.25, 34.52], [-4.91, 6.46, 32.92], [-3.37, 7.91, 31.45], [3.96, 4.13, 31.35], [-4.12, 4.65, 52.99], [-6.28, 5.31, 52.36], [-5.72, 3.05, 50.81], [-4.2, 4.57, 49.31], [-6.36, 5.23, 48.65], [-4.2, 4.57, 46.83], [-6.37, 5.23, 46.23], [-5.76, 3.01, 44.8], [-4.21, 4.56, 43.37], [-6.38, 5.21, 42.76], [-4.2, 4.57, 41.0], [-6.37, 5.23, 40.4], [-5.76, 3.01, 38.97], [-4.21, 4.56, 37.54], [-6.38, 5.21, 36.94], [-4.28, 4.51, 35.12], [-6.49, 5.2, 34.57], [-1.55, 7.75, 32.93], [-4.48, 4.35, 31.8], [-6.73, 5.07, 30.56], [-1.29, 1.83, 52.99], [-3.46, 2.49, 52.36], [1.81, 4.93, 50.81], [-1.38, 1.75, 49.31], [-3.54, 2.41, 48.65], [-1.38, 1.75, 46.83], [-3.55, 2.4, 46.23], [1.76, 4.89, 44.8], [-1.39, 1.74, 43.37], [-3.56, 2.39, 42.76], [-1.38, 1.75, 41.0], [-3.55, 2.4, 40.4], [1.76, 4.89, 38.97], [-1.39, 1.74, 37.54], [-3.56, 2.39, 36.94], [-1.39, 1.69, 35.14], [-3.48, 2.41, 34.55], [1.78, 4.5, 33.09], [-1.44, 1.63, 31.6], [-3.6, 2.28, 32.12], [2.47, 2.77, 52.99], [0.3, 3.43, 52.36], [0.87, 1.17, 50.81], [2.38, 2.69, 49.31], [0.22, 3.35, 48.65], [2.38, 2.69, 46.83], [0.21, 3.35, 46.23], [0.82, 1.13, 44.8], [2.37, 2.68, 43.37], [0.2, 3.33, 42.76], [2.38, 2.69, 41.0], [0.21, 3.35, 40.4], [0.82, 1.13, 38.97], [2.37, 2.68, 37.54], [0.2, 3.33, 36.94], [2.4, 2.65, 35.22], [0.23, 3.33, 34.57], [0.81, 1.27, 33.1], [2.17, 2.65, 31.56], [0.0, 3.29, 31.04]], "largest_force_eV_per_A": 0.027}, "notes_on_the_results": {"warnings": ["Alone, the slab of RuSi has states deep in its gap, as a face that isn't fully reconstructed does. Its bare levels, the dipole and the work may therefore be far from a real surface's, and so may the line-up where the crystals hardly bond.", "The joined cell has next to no gap in r²SCAN, so the offsets depend on how the states there are filled."]}, "run_times": ["structure search with the learned potential PET-MAD and D3 (220 atoms): 310 s on 16 vCPUs (AMD EPYC).", "r²SCAN+rVV10 potentials and edges of a bulk crystal in our DFT code, 2 runs (5 to 8 atoms): 6 to 8 s each on 16 vCPUs (AMD EPYC).", "HSE06 band edges of a bulk crystal in our DFT code (8 atoms): 9 s on 16 vCPUs (AMD EPYC).", "HSE06 band edges of a bulk crystal in our DFT code (5 atoms): 29 s on 16 vCPUs (AMD EPYC).", "r²SCAN+rVV10 relaxation of a slab in our DFT code, 3 runs (100 to 220 atoms): 234 to 2,104 s each on 16 vCPUs (Intel Xeon).", "r²SCAN+rVV10 single point of a slab in our DFT code, 3 runs (100 to 220 atoms): 99 to 457 s each on 16 vCPUs (Intel Xeon)."]}